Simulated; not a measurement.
{"formula": "Mg4P6N12Te", "space_group": "I-43m", "property": "lattice thermal conductivity", "of": {"temperature_K": 300}, "method": {"name": "the phonons' Boltzmann equation with three-phonon, four-phonon and isotope scattering, and wave-like tunnelling between branches, on forces from r²SCAN", "program": "The DFT code, phono3py 4.13 and FourPhonon 1.3, with our own scripts for the force constants and the isotopes' scattering", "known_error": "In our test of r²SCAN near 300 K on 44 crystals that are bonded in three dimensions, it lay typically 13% above single crystals' measured values and 50% above polycrystals', and one in ten was off by a factor of 2. Our tests used an earlier version of our scripts."}, "notes": ["The crystal is taken as perfectly ordered, and any mixing of its elements on one kind of site, as in a solid solution, would usually lower the conductivity, and greatly if their masses differ widely.", "The conductivity is a mean over directions, for the perfect lattice as it is at 0 K, whether or not that survives to this temperature.", "The force constants were fitted to the forces in 48 randomly displaced supercells, with Born charges found by perturbation theory with r²SCAN.", "The strongest bonds set the cubic forces' share, which says little of a loosely held atom.", "The carriers' medians are weighted by the heat that each mode carries, and that of the free path needn't be the product of the other two. These medians follow whichever modes still carry the heat, so more scattering can raise them.", "Branches are counted from the lowest at each wavevector.", "The phonons' mesh has 343 wavevectors, and a listed mode's share of the heat is that of all its equivalent wavevectors together. The modes nearest Γ also stand for the longer waves that the mesh misses, so their shares, and those of the lowest frequencies, depend on the mesh.", "Tunnelling between branches is in the conductivity, and is left out of the shares of the heat and of the medians.", "The grains' walls are taken to scatter every phonon.", "Wavevectors q are in the reciprocal axes of the conventional cell.", "The values leave out spin–orbit coupling.", "The remaining notes are on the crystal's structure and ground state.", "The gap in r²SCAN is typically 20 to 30% too narrow, by our tests.", "With spin–orbit coupling a gap in r²SCAN is usually too narrow, so it needn't be nearer the real one than the gap without."], "values": {"conductivity_W_per_m_K": null, "isotopically_pure_conductivity_W_per_m_K": null, "conductivity_in_100_nm_grains_W_per_m_K": 8.7, "frequency_below_which_heat_is_carried_in_100_nm_grains_cm-1": {"50%": 150, "90%": 370}, "percent_of_heat_by_the_lowest_three_branches_in_100_nm_grains": 26, "lattice_thermal_diffusivity_mm2_per_s": null, "isochoric_heat_capacity_MJ_per_m3_K": 1.89, "heat_carriers": null, "frequency_below_which_heat_is_carried_cm-1": {"50%": 62, "90%": 210}, "percent_of_heat_by_frequency_cm-1": {"0 to 50": 35, "50 to 100": 28, "100 to 150": 14, "150 to 200": 13, "200 to 250": 3, "250 to 300": 2, "300 to 350": 1, "over 350": 4}, "percent_of_heat_by_branch": {"1": 29, "2": 25, "3": 9, "4": 6, "5": 5, "6": 10, "7 to 69": 16}, "modes_that_carry_the_most_heat": [{"branch": 1, "at": "q = (1/7, 1/7, 0)", "equivalent_wavevectors": 12, "frequency_cm-1": 33, "speed_km_per_s": 4.0, "lifetime_ps": null, "percent_of_heat": null}, {"branch": 2, "at": "q = (1/7, 1/7, 0)", "equivalent_wavevectors": 12, "frequency_cm-1": 42, "speed_km_per_s": 4.6, "lifetime_ps": null, "percent_of_heat": null}, {"branch": 3, "at": "q = (1/7, 1/7, 0)", "equivalent_wavevectors": 12, "frequency_cm-1": 68, "speed_km_per_s": 6.8, "lifetime_ps": null, "percent_of_heat": null}, {"branch": 1, "at": "q = (2/7, 1/7, 1/7)", "equivalent_wavevectors": 24, "frequency_cm-1": 58, "speed_km_per_s": 3.4, "lifetime_ps": null, "percent_of_heat": null}, {"branch": 2, "at": "q = (2/7, 1/7, 1/7)", "equivalent_wavevectors": 24, "frequency_cm-1": 62, "speed_km_per_s": 3.4, "lifetime_ps": null, "percent_of_heat": null}, {"branch": 6, "at": "q = (2/7, 1/7, 1/7)", "equivalent_wavevectors": 24, "frequency_cm-1": 138, "speed_km_per_s": 7.1, "lifetime_ps": null, "percent_of_heat": null}, {"branch": 6, "at": "q = (3/7, 1/7, 0)", "equivalent_wavevectors": 24, "frequency_cm-1": 160, "speed_km_per_s": 7.3, "lifetime_ps": null, "percent_of_heat": null}, {"branch": 2, "at": "q = (2/7, 0, 0)", "equivalent_wavevectors": 6, "frequency_cm-1": 56, "speed_km_per_s": 4.0, "lifetime_ps": null, "percent_of_heat": null}], "heat_capacity_weighted_anharmonic_linewidth_percent_of_frequency": 0.59, "cubic_forces_at_classical_thermal_displacements_percent_of_harmonic": 12, "four_phonon_percent_of_heat_carrying_phonons_scattering": null, "tunnelling_percent_of_conductivity": null}, "structure": {"cell": {"a": 8.411}, "sites": [["Mg", "8c", 0.1874, 0.1874, 0.1874], ["P", "12d", 0.25, 0.5, 0], ["N", "24g", 0.1451, 0.1451, 0.4256], ["Te", "2a", 0, 0, 0]], "relaxed_in": "r²SCAN", "starting_structure": "a guess, made by putting other elements into another crystal's structure, and relaxing or resizing it with learned potentials"}, "ground_state": {"method": "r²SCAN", "program": "dft", "energy_above_hull_meV_per_atom": 0, "magnetic_order": "none"}, "notes_on_the_results": {"notes": ["The isotopes' scattering is by Tamura's formula, with each atom's density of modes from our own sum over 14,492 wavevectors, in place of phono3py's widths. The Boltzmann equation's time includes two further solutions that were made as checks.", "The bulk crystal's conductivity isn't settled, since in the relaxation-time approximation it changes by 23% between a coarser mesh of phonons and this one. That goes for the figures that rest on it too, and the value in grains and the shares of the heat are only rough.", "In a piezoelectric crystal single modes' lifetimes are sensitive to the dynamical quadrupoles, which are left out. So the listed modes have no lifetimes or shares of the heat, and only the speed is given for the carriers.", "The conductivity would be 3% higher without four-phonon scattering, and unchanged in the relaxation-time approximation.", "Our own correction for the longest sound waves, which phono3py's mesh samples poorly, gives 20% of the conductivity.", "Tunnelling isn't calculated again for the mean values without four-phonon scattering, with one isotope of each element and in grains, but is held at 0.36 W/(m K).", "By the fitted force constants, the lowest optical mode at Γ is 105 cm⁻¹, with 68% of its kinetic energy on Te, 12% on P and 11% on Mg; and the lowest mode of the waves that double the cell, at N, is 71 cm⁻¹, moving the atoms mostly along the wavevector, with 76% of its kinetic energy on Te and 13% on Mg.", "A separate calculation of its harmonic spectrum, by frozen waves, found no imaginary mode at its own wavevectors."]}, "run_times": {"this_property": ["Drawing of randomly displaced supercells: 2 s on 4 vCPUs (AMD EPYC).", "r²SCAN single point, 30 runs: from 9 s (115 atoms, 2 k-points) to 29 s (115 atoms, 2×2×2 k-mesh) on 16 vCPUs (AMD EPYC), summing to 6.5 min.", "r²SCAN single point, 22 runs: from 14 s (92 atoms, 1 k-point) to 28 s (69 atoms, 4 k-points) on 4 vCPUs (AMD EPYC), summing to 7.4 min.", "r²SCAN DFPT permittivity and Born charges with their ground state (23 atoms, 32 k-points, further k-points of its own for the field's response): 12 s on 16 vCPUs (AMD EPYC).", "phono3py and FourPhonon, phonon Boltzmann transport with three-phonon scattering and randomly sampled four-phonon processes, after a fit of force constants to given forces (23 atoms, 343 three-phonon q-points): 2.4 min on 16 vCPUs (AMD EPYC).", "Together these used 2.9 vCPU-hours."]}}